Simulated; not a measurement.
{"material": "amorphous Mg₅₁Si₄₉ oxide", "family": "silicate, aluminate and oxynitride glasses", "design": {"Al": 0, "Mg": 51, "Sr": 0, "La": 0, "Y": 0, "Sc": 0, "Ta": 0, "Ti": 0, "nitrogen": 0}, "nominal_atomic_percent": {"Mg": 20.48, "Si": 19.68, "O": 59.84}, "method": "One small cell of this glass, which a learned potential quenched from the melt. r²SCAN in the DFT code relaxed the atoms without spin, in a cell whose volume the potential had set, and HSE06 was run on the result. A gap lies between a cell's highest filled and lowest empty levels at Γ, so tail and defect states count. The formation energy is from the elements' crystals and O₂ and N₂ molecules, with no correction. The quench is many orders of magnitude faster than any real melt's, and the glass has no hydrogen or pores, so a deposited film may be denser or lighter. This composition may crystallise or unmix when it is really melted.", "check_against_measurements": "None of these values has been checked against measurements.", "atoms_in_the_cell": {"Mg": 16, "O": 48, "Si": 16}, "shows_crystalline_order": false, "formation_energy_ev_per_atom": -2.93, "r2scan_gap_ev": 4.523, "hse06_gap_ev": 5.619, "relaxation": {"converged": true, "steps": 6, "energy_change_ev": -0.085, "largest_force_left_ev_per_angstrom": 0.019}, "structure_from_the_learned_potential": {"cubic_cell_side_angstrom": 10.07, "positions_angstrom": {"Mg": [[7.269, 8.919, 0.384], [2.349, 8.882, 0.829], [0.066, 9.822, 2.164], [1.105, 7.412, 3.267], [1.712, 4.974, 5.043], [7.256, 8.05, 6.911], [3.991, 5.27, 7.201], [9.763, 6.143, 7.311], [4.324, 8.646, 8.414], [7.274, 1.814, 5.439], [8.474, 1.924, 1.8], [7.43, 9.057, 3.239], [5.727, 4.215, 9.366], [8.932, 4.443, 4.206], [9.25, 2.369, 7.051], [0.051, 9.061, 8.122]], "O": [[5.812, 9.509, 7.404], [4.509, 4.713, 3.05], [7.835, 4.25, 9.939], [5.248, 2.612, 4.422], [0.005, 1.621, 2.839], [2.078, 9.243, 2.805], [5.835, 4.408, 7.493], [0.942, 0.142, 0.372], [9.598, 2.441, 0.098], [8.038, 4.028, 2.44], [4.022, 7.219, 6.994], [2.165, 5.823, 3.327], [0.926, 7.482, 1.272], [1.708, 1.0, 4.761], [6.234, 8.019, 2.004], [8.233, 10.029, 1.654], [6.292, 0.738, 9.757], [4.087, 0.174, 4.252], [5.059, 1.252, 2.032], [8.521, 6.477, 1.213], [3.517, 4.334, 5.527], [0.55, 3.469, 4.655], [7.48, 7.991, 4.909], [9.514, 8.096, 6.472], [5.582, 7.675, 9.651], [7.377, 1.629, 7.422], [0.279, 5.002, 0.292], [2.122, 8.62, 7.961], [8.031, 9.288, 8.585], [6.681, 0.644, 3.999], [4.53, 2.587, 10.037], [2.321, 8.447, 5.234], [0.26, 1.04, 8.073], [6.076, 5.492, 1.007], [2.755, 4.194, 1.296], [5.978, 5.16, 5.064], [1.997, 2.49, 9.495], [3.852, 9.927, 0.027], [7.742, 6.118, 6.974], [9.207, 1.422, 5.338], [9.691, 4.082, 7.971], [3.68, 4.656, 8.989], [3.832, 6.736, 1.46], [9.658, 8.634, 3.708], [7.909, 3.721, 5.776], [9.797, 7.199, 9.002], [9.677, 6.229, 4.575], [1.637, 6.229, 6.611]], "Si": [[0.354, 1.862, 4.389], [2.537, 9.771, 4.274], [9.429, 3.962, 9.533], [5.406, 7.047, 1.045], [5.208, 1.144, 3.646], [7.646, 5.099, 1.302], [6.914, 4.867, 6.402], [9.08, 7.734, 4.947], [4.769, 4.196, 4.541], [2.468, 7.646, 6.703], [0.752, 1.444, 9.535], [6.884, 0.34, 8.219], [3.126, 3.521, 9.949], [4.849, 1.034, 0.441], [3.269, 5.384, 2.267], [9.986, 6.614, 0.396]]}}, "structure_relaxed_by_dft": {"cubic_cell_side_angstrom": 10.07, "positions_angstrom": {"Mg": [[7.289, 8.925, 0.376], [2.349, 8.939, 0.857], [0.064, 9.829, 2.194], [1.127, 7.434, 3.29], [1.721, 4.96, 5.045], [7.188, 8.037, 6.882], [3.985, 5.259, 7.187], [9.753, 6.169, 7.283], [4.302, 8.659, 8.383], [7.264, 1.803, 5.467], [8.509, 1.922, 1.785], [7.416, 9.049, 3.233], [5.73, 4.249, 9.353], [8.939, 4.444, 4.213], [9.263, 2.367, 7.058], [0.048, 9.065, 8.076]], "O": [[5.798, 9.537, 7.401], [4.51, 4.672, 3.03], [7.847, 4.269, 9.925], [5.272, 2.609, 4.428], [10.068, 1.629, 2.868], [2.068, 9.267, 2.821], [5.827, 4.375, 7.475], [0.937, 0.171, 0.403], [9.607, 2.448, 0.086], [8.044, 4.051, 2.436], [4.024, 7.209, 6.974], [2.164, 5.822, 3.326], [0.923, 7.509, 1.279], [1.681, 0.977, 4.798], [6.231, 8.058, 1.951], [8.245, 10.032, 1.651], [6.29, 0.717, 9.77], [4.079, 0.182, 4.285], [5.05, 1.212, 2.051], [8.519, 6.507, 1.215], [3.529, 4.333, 5.51], [0.544, 3.457, 4.7], [7.462, 7.971, 4.9], [9.513, 8.09, 6.45], [5.541, 7.646, 9.608], [7.391, 1.638, 7.455], [0.267, 5.016, 0.307], [2.123, 8.612, 7.935], [8.022, 9.292, 8.586], [6.679, 0.622, 4.026], [4.543, 2.595, 10.066], [2.309, 8.421, 5.214], [0.279, 1.033, 8.073], [6.09, 5.504, 1.005], [2.744, 4.195, 1.294], [6.0, 5.148, 5.051], [2.012, 2.498, 9.47], [3.846, 9.937, 0.022], [7.726, 6.112, 6.974], [9.194, 1.396, 5.359], [9.703, 4.088, 7.97], [3.693, 4.668, 9.002], [3.846, 6.718, 1.468], [9.623, 8.606, 3.689], [7.924, 3.712, 5.783], [9.803, 7.203, 8.998], [9.679, 6.218, 4.597], [1.641, 6.214, 6.604]], "Si": [[0.348, 1.855, 4.421], [2.533, 9.773, 4.295], [9.447, 3.967, 9.526], [5.399, 7.06, 1.022], [5.214, 1.137, 3.666], [7.662, 5.116, 1.29], [6.919, 4.852, 6.395], [9.058, 7.722, 4.939], [4.79, 4.192, 4.536], [2.473, 7.627, 6.693], [0.766, 1.446, 9.529], [6.882, 0.339, 8.222], [3.138, 3.527, 9.953], [4.856, 1.028, 0.451], [3.271, 5.377, 2.274], [9.99, 6.631, 0.394]]}}, "run_times": ["a learned potential's quench at 7 K/ps in LAMMPS, 4 melts to a run, 4 runs (401 atoms): 2,992 to 4,468 s each on 4 vCPUs (AMD EPYC, Intel Xeon).", "a learned potential's quench of 6 small cells in LAMMPS (80 atoms): 275 s on 4 vCPUs (AMD EPYC).", "r²SCAN relaxation, 6 runs (80 to 82 atoms): 17 to 78 s each on 16 vCPUs (Intel Xeon).", "r²SCAN single point, 6 runs (80 to 82 atoms): 5 to 18 s each on 16 vCPUs (AMD EPYC, Intel Xeon).", "HSE06 single point, 6 runs (80 to 82 atoms): 11 to 37 s each on 16 vCPUs (AMD EPYC, Intel Xeon)."]}